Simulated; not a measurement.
{"property": "how strain changes a point defect's energies", "host": "germanium", "formula": "Ge", "defect": "Rh on a site of Ge", "symbol": "Rh_Ge", "method": "Plane-wave PAW DFT, in a supercell of 256 sites with one k-point away from Γ, Gaussian smearing of 0.01 eV and no symmetry, at 0 K and without vibrations, dispersion or spin–orbit coupling. Each charge starts from its own lowest site, structure and spin, which a search of many sites, rebonded shapes and random moves had found in r²SCAN and HSE06, without strain. Other low shapes or spins were tried again here, and any that came lower was taken. HSE06 relaxed the atoms to 0.005 eV/Å without strain, and to 0.01 at each strain of the series. DD-r²SCAN and r²SCAN each moved the atoms again, without strain. Each method has its own lattice and elastic constants, and its cutoff's middle is 390 eV in HSE06, 450 eV in DD-r²SCAN and 450 eV in r²SCAN. DD-r²SCAN is a dielectric-dependent global hybrid on r²SCAN, whose 5.8% of exact exchange is the inverse of r²SCAN's optical permittivity. Each relaxed cell was searched for lower electronic states, with an open shell's net spin held. A strained one starts from the unstrained structure and magnetic order, so another form may come lower under strain. Dipoles come from the stress less the perfect supercell's, averaged over the defect's own symmetry. Charged formation energies have Kumagai and Oba's correction, with r²SCAN's static permittivity and its slope in the strain. Their dipoles take the band edge's own slope, in place of the program's estimated offset.", "known_error": "Against measurements, and as a share of their mean size, HSE06 missed the volumes of 12 dopants in Si, Ge, GaAs and diamond by 20% on average, the pressure shifts of 16 levels in Si, Ge, GaAs and InP by 19%, and the traceless dipoles of 6 defects in Si and diamond by 26%, with every clear sign right. Most of those levels' shifts are largely the band's own. No other host was checked, and so no oxide or nitride.", "definitions": "Strain and stress are positive in tension. The conventional cell's a lies along x and its b in the plane of x and y, and tensors are listed as xx, yy, zz, yz, xz and xy. The elastic dipole is minus the formation energy's slope in the strain, with the atoms' chemical potentials fixed. The relaxation volume is that energy's slope in the pressure, where 1 Å³ is 6.24 meV/GPa. It's the crystal's change of volume at a fixed number of sites. An atom's listed neighbours are only its nearest, and may leave out bonds that are over about a tenth longer. A charged defect's values depend on where its electrons go, and have the Fermi level tied to the valence band's top unless they name the conduction band. Where a strain splits either edge, dipoles and slopes take its mean, while the series takes the highest valence state and the lowest conduction one. Germanium's gap and conduction edge are taken at L, as in the real crystal, though a method can put Γ lower. Under biaxial strain the crystal is a film on the named plane with a free face, and under uniaxial stress a bar along the named direction with free sides, both by linear elasticity. Slopes are for the printed orientation under each equivalent plane or direction. The series takes at each sign the one that lowers the energy most, as if the defect could turn. Each charge is oriented and turned by itself, so the difference of two charges' printed slopes needn't be a level's.", "notes": ["In this host relaxation volumes, and the slopes that follow from them, depend on the supercell's size. In r²SCAN a larger supercell changed 9 of 13 tested states' relaxation volumes in this host by 12 to 36%.", "At the charge -1: Another spin lay close in the search, so the spin is uncertain."], "host_crystal": {"space_group": "Fd-3m", "a_b_c_Å": {"HSE06": [5.686, 5.686, 5.686], "DD-r²SCAN": [5.667, 5.667, 5.667], "r²SCAN": [5.676, 5.676, 5.676]}, "volume_per_atom_Å3": {"HSE06": 22.98, "DD-r²SCAN": 22.75, "r²SCAN": 22.86}, "bulk_modulus_GPa": {"HSE06": 72, "DD-r²SCAN": 74, "r²SCAN": 72}, "elastic_constants_in_HSE06_GPa": {"C11": 128, "C12": 44, "C44": 68}, "band_gap_eV": {"HSE06": 0.74, "DD-r²SCAN": 0.67, "r²SCAN": 0.43}, "gap_under_pressure_meV_per_GPa": {"HSE06": 50.6, "DD-r²SCAN": 48.3, "r²SCAN": 46.5}, "dipole_to_add_per_unit_charge_for_the_conduction_band_in_HSE06_eV": [3.7, 3.7, 3.7, 0.0, 0.0, 0.0]}, "states": [{"charge": 1, "net_spin_μB": 0, "structure_in_HSE06": {"point_group_within_0.04_Å": "-43m", "in_words": "One Rh has 4 Ge at 2.39 Å, and lies on a site of Ge, which in the perfect crystal has 4 neighbours at a mean 2.46 Å.", "nearest_atoms_Å": ["Rh 0.00 0.00 0.00", "Ge 1.38 -1.38 -1.38", "Ge -1.38 1.38 -1.38", "Ge -1.38 -1.38 1.38", "Ge 1.38 1.38 1.38"]}, "Bader_charges_and_volumes_in_HSE06": "Rh -0.60 e and 24.9 Å³", "elastic_dipole_eV": {"HSE06": [-1.8, -1.8, -1.8, 0.0, 0.0, 0.0], "DD-r²SCAN": [-1.6, -1.6, -1.6, 0.0, 0.0, 0.0], "r²SCAN": [-1.5, -1.5, -1.5, 0.0, 0.0, 0.0]}, "relaxation_volume_Å3": {"HSE06": -4.1, "DD-r²SCAN": -3.4, "r²SCAN": -3.3}, "relaxation_volume_with_the_Fermi_level_at_the_conduction_band_Å3": {"HSE06": 4.0, "DD-r²SCAN": 4.3, "r²SCAN": 4.2}, "slopes_of_the_formation_energy": {"meV_per_%_of_biaxial_strain": {"(0 0 1), (0 1 0), (1 0 0)": {"HSE06": 24, "DD-r²SCAN": 21, "r²SCAN": 19}}, "meV_per_%_of_strain_under_uniaxial_stress": {"[1 1 0], [1 -1 0], [1 0 -1], [0 1 1], [1 0 1], [0 1 -1]": {"HSE06": 12, "DD-r²SCAN": 10, "r²SCAN": 9}}}}, {"charge": 0, "net_spin_μB": 1, "structure_in_HSE06": {"point_group_within_0.04_Å": "mm2", "in_words": "One Rh has 4 Ge at 2.38 Å, and lies on a site of Ge, which in the perfect crystal has 4 neighbours at a mean 2.46 Å. The largest moments, in μB, are 0.26 on Rh, 0.10 on Ge and 0.10 on Ge.", "nearest_atoms_Å": ["Rh 0.00 0.00 0.00", "Ge 1.46 -1.18 -1.46", "Ge -1.32 1.46 -1.32", "Ge -1.46 -1.18 1.46", "Ge 1.32 1.46 1.32"]}, "Bader_charges_and_volumes_in_HSE06": "Rh -0.60 e and 24.7 Å³", "elastic_dipole_eV": {"HSE06": [-0.9, -4.1, -0.9, 0.0, -4.3, 0.0], "DD-r²SCAN": [-0.7, -3.8, -0.7, 0.0, -4.2, 0.0], "r²SCAN": [-0.6, -3.6, -0.6, 0.0, -4.1, 0.0]}, "relaxation_volume_Å3": {"HSE06": -4.4, "DD-r²SCAN": -3.7, "r²SCAN": -3.5}, "slopes_of_the_formation_energy": {"meV_per_%_of_biaxial_strain": {"(0 0 1), (1 0 0)": {"HSE06": 44, "DD-r²SCAN": 40, "r²SCAN": 37}, "(0 1 0)": {"HSE06": -10, "DD-r²SCAN": -13, "r²SCAN": -13}}, "meV_per_%_of_strain_under_uniaxial_stress": {"[1 1 0], [1 -1 0], [0 1 1], [0 1 -1]": {"HSE06": 22, "DD-r²SCAN": 20, "r²SCAN": 18}, "[1 0 -1]": {"HSE06": -49, "DD-r²SCAN": -50, "r²SCAN": -48}, "[1 0 1]": {"HSE06": 39, "DD-r²SCAN": 37, "r²SCAN": 35}}}}, {"charge": -1, "net_spin_μB": 0, "structure_in_HSE06": {"point_group_within_0.04_Å": "mm2", "in_words": "One Rh has 4 Ge at 2.35 to 2.36 Å, and lies 0.29 Å from a site of Ge, which in the perfect crystal has 4 neighbours at a mean 2.46 Å.", "nearest_atoms_Å": ["Rh 0.00 0.00 0.00", "Ge -0.92 1.53 -1.53", "Ge -0.92 -1.53 1.53", "Ge 1.55 -1.26 -1.26", "Ge 1.55 1.26 1.26"]}, "Bader_charges_and_volumes_in_HSE06": "Rh -0.59 e and 23.9 Å³", "elastic_dipole_eV": {"HSE06": [-6.8, -0.2, -0.2, -8.4, 0.0, 0.0], "DD-r²SCAN": [-6.3, 0.2, 0.2, -8.3, 0.0, 0.0], "r²SCAN": [-5.9, 0.3, 0.3, -8.0, 0.0, 0.0]}, "relaxation_volume_Å3": {"HSE06": -5.3, "DD-r²SCAN": -4.2, "r²SCAN": -3.9}, "relaxation_volume_with_the_Fermi_level_at_the_conduction_band_Å3": {"HSE06": -13.4, "DD-r²SCAN": -12.0, "r²SCAN": -11.4}, "slopes_of_the_formation_energy": {"meV_per_%_of_biaxial_strain": {"(0 0 1), (0 1 0)": {"HSE06": 68, "DD-r²SCAN": 62, "r²SCAN": 58}, "(1 0 0)": {"HSE06": -44, "DD-r²SCAN": -48, "r²SCAN": -47}}, "meV_per_%_of_strain_under_uniaxial_stress": {"[1 1 0], [1 -1 0], [1 0 -1], [1 0 1]": {"HSE06": 33, "DD-r²SCAN": 30, "r²SCAN": 28}, "[0 1 1]": {"HSE06": 64, "DD-r²SCAN": 61, "r²SCAN": 58}, "[0 1 -1]": {"HSE06": -107, "DD-r²SCAN": -108, "r²SCAN": -104}}}}], "levels": [{"transition": "(+1/0)", "above_the_valence_band_eV": {"HSE06": 0.32, "DD-r²SCAN": 0.31, "r²SCAN": 0.24}, "growth_of_its_distance_from_the_valence_band_meV_per_GPa": {"HSE06": -2, "DD-r²SCAN": -2, "r²SCAN": -2}, "growth_of_its_distance_from_the_conduction_band_meV_per_GPa": {"HSE06": 53, "DD-r²SCAN": 50, "r²SCAN": 48}}, {"transition": "(0/-1)", "above_the_valence_band_eV": {"HSE06": 0.47, "DD-r²SCAN": 0.48, "r²SCAN": 0.4}, "growth_of_its_distance_from_the_valence_band_meV_per_GPa": {"HSE06": -5, "DD-r²SCAN": -3, "r²SCAN": -3}, "growth_of_its_distance_from_the_conduction_band_meV_per_GPa": {"HSE06": 56, "DD-r²SCAN": 52, "r²SCAN": 49}}], "agreement_of_the_methods": "Each of the defect's volumes and slopes has 3 methods. Of the 20 that aren't close to zero, they agree on every sign, and their range is a median 15% of the largest size. They agree on the order of the charges' volumes.", "series_in_HSE06": {"hydrostatic_pressure": {"volume_change_%": [-1.5, 0.0, 1.5], "pressure_GPa": [1.13, 0.0, -1.04], "band_gap_eV": [0.796, 0.74, 0.686], "charge_+1": {"change_in_formation_energy_meV": [-28, 0, 28], "the_same_at_the_conduction_band_meV": [27, 0, -27], "mean_distance_from_Rh_to_its_4_nearest_Ge_Å": [2.379, 2.388, 2.397]}, "charge_0": {"change_in_formation_energy_meV": [-31, 0, 29], "mean_distance_from_Rh_to_its_4_nearest_Ge_Å": [2.368, 2.377, 2.385]}, "charge_-1": {"change_in_formation_energy_meV": [-38, 0, 34], "mean_distance_from_Rh_to_its_4_nearest_Ge_Å": [2.349, 2.356, 2.364]}, "(+1/0)_above_the_valence_band_eV": [0.32, 0.322, 0.323], "(0/-1)_above_the_valence_band_eV": [0.462, 0.469, 0.474]}, "biaxial_strain_on_(0 0 1)_unless_another_is_named": {"strain_%": [-2.0, -1.0, 0.0, 1.0, 2.0], "stress_GPa": [-3.05, -1.47, 0.0, 1.36, 2.62], "volume_change_per_unit_strain": 1.3, "band_gap_eV": [0.715, 0.735, 0.74, 0.598, 0.45], "rise_of_the_valence_top_beyond_its_mean_slope_meV": [101, 48, 0, 91, 179], "what_spin–orbit_coupling_would_add_to_that_rise_meV": [1, 0, 0, -35, -54], "charge_+1": {"change_in_formation_energy_meV": [29, 18, 0, 110, 205], "the_same_at_the_conduction_band_meV": [4, 13, 0, -33, -85], "mean_distance_from_Rh_to_its_4_nearest_Ge_Å": [2.373, 2.38, 2.388, 2.396, 2.403]}, "charge_0": {"plane": ["(0 0 1)", "(0 0 1)", null, "(0 1 0)", "(0 1 0)"], "change_in_formation_energy_meV": [-190, -77, 0, -13, -31], "mean_distance_from_Rh_to_its_4_nearest_Ge_Å": [2.363, 2.37, 2.377, 2.384, 2.391]}, "charge_-1": {"plane": ["(0 0 1)", "(0 0 1)", null, "(1 0 0)", "(1 0 0)"], "change_in_formation_energy_meV": [-382, -164, 0, -136, -271], "mean_distance_from_Rh_to_its_4_nearest_Ge_Å": [2.344, 2.35, 2.356, 2.364, 2.371]}, "(+1/0)_above_the_valence_band_eV": [0.103, 0.227, 0.322, 0.2, 0.086], "(0/-1)_above_the_valence_band_eV": [0.278, 0.382, 0.469, 0.346, 0.229]}, "uniaxial_stress_along_[1 1 0]_unless_another_is_named": {"strain_%": [-1.0, 0.0, 1.0], "stress_GPa": [-1.42, 0.0, 1.35], "volume_change_per_unit_strain": 0.64, "band_gap_eV": [0.639, 0.74, 0.616], "rise_of_the_valence_top_beyond_its_mean_slope_meV": [68, 0, 44], "what_spin–orbit_coupling_would_add_to_that_rise_meV": [-27, 0, -12], "charge_+1": {"change_in_formation_energy_meV": [54, 0, 53], "the_same_at_the_conduction_band_meV": [-48, 0, -71], "mean_distance_from_Rh_to_its_4_nearest_Ge_Å": [2.384, 2.388, 2.392]}, "charge_0": {"direction": ["[1 0 1]", null, "[1 0 -1]"], "change_in_formation_energy_meV": [-42, 0, -49], "mean_distance_from_Rh_to_its_4_nearest_Ge_Å": [2.373, 2.377, 2.381]}, "charge_-1": {"direction": ["[0 1 1]", null, "[0 1 -1]"], "change_in_formation_energy_meV": [-136, 0, -148], "mean_distance_from_Rh_to_its_4_nearest_Ge_Å": [2.353, 2.356, 2.36]}, "(+1/0)_above_the_valence_band_eV": [0.226, 0.322, 0.22], "(0/-1)_above_the_valence_band_eV": [0.375, 0.469, 0.369]}}, "run_times": ["HSE06 relaxation and search for lower states of the perfect supercell, in the DFT code (256 atoms): 84 s on one H200.", "HSE06 relaxation and search for lower states, in the DFT code, 3 runs (256 atoms): 104 to 148 s each on one H100.", "HSE06 relaxations and searches for lower states under strain of the perfect supercell, in the DFT code, 9 runs (256 atoms): 146 to 286 s each on one H200.", "HSE06 relaxations and searches for lower states under strain, in the DFT code, 3 runs (256 atoms): 774 to 960 s each on one H100.", "r²SCAN relaxation and search for lower states of the perfect supercell, in the DFT code (256 atoms): 252 s on 32 vCPUs (AMD EPYC).", "r²SCAN relaxation, in the DFT code (256 atoms): 423 s on 16 vCPUs (AMD EPYC 9755).", "r²SCAN relaxation, in the DFT code (256 atoms): 474 s on 32 vCPUs (AMD EPYC 9755).", "HSE06 relaxation, in the DFT code, 2 runs (256 atoms): 29 to 47 s each on one H100.", "DD-r²SCAN relaxation and search for lower states of the perfect supercell, in the DFT code (256 atoms): 108 s on one H200.", "DD-r²SCAN relaxation and search for lower states, in the DFT code, 3 runs (256 atoms): 122 to 152 s each on one H100.", "r²SCAN relaxation and search for lower states, in the DFT code, 3 runs (256 atoms): 673 to 1,111 s each on 32 vCPUs (AMD EPYC 9755)."]}